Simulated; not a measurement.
{"formula": "Sc2Se", "space_group": "Pnma", "property": "Bader charges", "method": {"name": "r²SCAN, with Bader's analysis of the density", "program": "our DFT code", "known_error": "In our tests on over 100 crystals, our DFT code's and VASP's mean charges of an element differed by 0.01 e in the median, and by about 0.3 e at most, in perchlorates, where our DFT code's match a calculation with all the electrons."}, "notes": ["Sites are numbered by element in the order of the structure's list, and are given only where an element's atoms differ by 0.05 e or more.", "A Bader charge is not an oxidation state: in a salt it's usually smaller, and in an alloy it also counts how the atoms share the space.", "Our own script averages the atoms' charges, and gives any maximum of the density on a bond between two like atoms of a non-metal or metalloid to those atoms.", "Electrons between the atoms, as in an electride, count as an atom's unless the density has a maximum there."], "caution": "The crystal's structure or ground state is in some doubt; see the notes after the results.", "values": {"mean_charges_e": {"Sc": 0.91, "Se": -1.74}, "charges_of_unlike_sites_e": {"Sc1": 0.38, "Sc2": 0.84, "Sc3": 0.94, "Sc4": 0.95, "Sc5": 1.05, "Sc6": 1.3, "Se1": -1.67, "Se2": -1.69, "Se3": -1.86}, "mean_basin_volumes_Å3": {"Sc": 16.2, "Se": 28.6}, "electrons_outside_the_atoms_per_formula_unit": 0.08}, "structure": {"cell": {"a": 19.612, "b": 3.682, "c": 10.243}, "sites": [["Sc", "4c", 0.0149, 0.25, 0.1134], ["Sc", "4c", 0.1112, 0.25, 0.8435], ["Sc", "4c", 0.1604, 0.25, 0.5409], ["Sc", "4c", 0.2632, 0.25, 0.2711], ["Sc", "4c", 0.3535, 0.25, 0.5846], ["Sc", "4c", 0.4673, 0.25, 0.8836], ["Se", "4c", 0.1241, 0.25, 0.2864], ["Se", "4c", 0.2388, 0.25, 0.9833], ["Se", "4c", 0.4299, 0.25, 0.1456]], "relaxed_in": "r²SCAN", "starting_structure": "a guess, made by putting other elements into another crystal's structure, and relaxing or resizing it with learned potentials"}, "ground_state": {"method": "r²SCAN", "program": "our DFT code", "energy_above_hull_meV_per_atom": 25, "magnetic_order": "ferromagnetic", "kind_of_order_is_decided_in_this_method": false}, "notes_on_the_results": {"notes": ["The density has maxima away from the nuclei, whose 0.08 electrons per formula unit belong to no atom.", "The remaining notes are on the crystal's structure and ground state.", "The magnetic order is undecided, since the lowest states are too close to rank with confidence. DFT often gives a metal weak moments that the real one lacks, so this one's may not be real."]}, "run_times": {"this_property": ["Our DFT code, r²SCAN single point with Bader charges (36 atoms, 132 k-points, spin-polarised): 3.8 min on 16 vCPUs (AMD EPYC)."]}}